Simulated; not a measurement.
{"formula": "BaCu2F8", "space_group": "I-4", "property": "effective masses", "method": {"name": "r²SCAN without spin–orbit coupling or phonons, as the bare bands' conductivity masses, averaged over each edge's carriers at 300 K", "program": "The DFT code and BoltzTraP2 26.3.1"}, "notes": ["A carrier's mass is the harmonic mean over directions.", "The distance to the next band is the least at one k-point, among the states within 0.1 eV of the edge.", "A density-of-states mass gives the effective density of states at 300 K, and can lie under the conductivity mass where a band isn't parabolic.", "Values are capped at 50 mₑ. A heavier mass is only rough, and the interpolation's noise can make it far too light.", "Coordinates of k are in the reciprocal axes of the conventional cell.", "The remaining notes are on the crystal's structure and ground state.", "In our tests on oxides and fluorides of Cu or Ag that is beyond divalent, the gap in r²SCAN was typically 45 to 65% narrower than HSE06's, which may itself be too wide."], "caution": "Some of these results are doubtful; see the notes after them.", "structure": {"cell": {"a": 9.422, "c": 7.139}, "sites": [["Ba", "2a", 0, 0, 0], ["Ba", "2c", 0, 0.5, 0.25], ["Cu", "8g", 0.1611, 0.2127, 0.6198], ["F", "8g", 0.0139, 0.8211, 0.689], ["F", "8g", 0.0497, 0.7904, 0.2799], ["F", "8g", 0.1199, 0.6154, 0.9611], ["F", "8g", 0.1632, 0.2608, 0.0441]], "relaxed_in": "r²SCAN", "starting_structure": "a guess, made by putting other elements into another crystal's structure, and relaxing or resizing it with learned potentials"}, "values": {"electron_mass_mₑ": 19, "electron_masses_by_direction_mₑ": {"in the ab plane": 15, "along c": "over 50"}, "electron_density_of_states_mass_mₑ": 21, "effective_density_of_conduction_states_at_300_K_per_cm3": 2.3e+21, "conduction_bottom_at": "near k = (0.28, 0.47, 0)", "distance_to_the_next_conduction_band_eV": 0.0, "hole_mass_mₑ": "over 50", "hole_masses_by_direction_mₑ": {"in the ab plane": "over 50", "along c": 29}, "hole_density_of_states_mass_mₑ": 29, "effective_density_of_valence_states_at_300_K_per_cm3": 3.9e+21, "valence_top_at": "zone-boundary point k = (1, 0, 0)", "distance_to_the_next_valence_band_eV": 0.0}, "ground_state": {"method": "r²SCAN", "program": "dft", "energy_above_hull_meV_per_atom": 63, "magnetic_order": "none"}, "notes_on_the_results": {"notes": ["Electrons, whose edge lies at a point near k = (0.28, 0.47, 0): 14.6 mₑ in the ab plane and 53 along c, with a harmonic mean of 19.2. Their density-of-states mass, with all bands and valleys, is 20.6 mₑ. At the edge's own wavevector, the next band lies 0.16 eV higher. Among the states within 0.1 eV of the edge, that vertical distance falls to zero.", "Holes, whose edge lies at the zone-boundary point k = (1, 0, 0): 82 mₑ in the ab plane and 28.9 along c, with a harmonic mean of 51. Their density-of-states mass, with all bands and valleys, is 29.0 mₑ. At the edge's own wavevector, the next band lies 0.09 eV lower. Among the states within 0.1 eV of the edge, that vertical distance falls to zero.", "The gap of these bands, 1.94 eV, is well under HSE06's with spin–orbit coupling, 4.01, but HSE06 can overstate the gaps of such compounds, so either may be the nearer.", "The remaining notes are on the crystal's structure and ground state.", "Learned potentials relaxed some other structures of this formula and put them higher, and DFT didn't calculate them, so one may still be lower."], "on_the_method": {"known_error": "We have no test on bands as narrow as its electrons' and holes', whose masses depend strongly on the functional, and whose real carriers often hop as small polarons."}}, "run_times": {"this_property": ["r²SCAN single point with band energies, 5 runs (22 atoms, 32 k-points): from 15 s (bands at 32 k-points) to 78 s (bands at 320 k-points) on 16 vCPUs (AMD EPYC), summing to 3.8 min.", "r²SCAN single point with band energies (22 atoms, 32 k-points, bands at 1 k-point): 13 s on 4 vCPUs (AMD EPYC).", "BoltzTraP2, band interpolation and Boltzmann transport (22 atoms, 14 bands, 241 irreducible k-points): 8 s on 4 vCPUs (Intel Xeon).", "Together these used 62 vCPU-minutes."]}}